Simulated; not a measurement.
{"formula": "ZrP2Se7", "space_group": "Fddd", "property": "band gap", "method": {"name": "HSE06, without phonons or spin–orbit coupling, but for the values that name the coupling", "program": "dft", "known_error": "In our tests on 150 semiconductors to which it gave 1 to 4 eV, HSE06 missed the measured gap by 0.3 eV on average, and was up to about 1 eV too narrow in ionic ones."}, "notes": ["HSE06's band edges were sought on its k-mesh, at points where the ground state's bands lie at or near their edges, and where its own levels pointed to a narrower gap. So a place that symmetry doesn't fix is usually taken from those bands, and is only rough.", "Coordinates of k are in the reciprocal axes of the conventional cell."], "structure": {"origin_choice": 2, "cell": {"a": 8.99, "b": 15.552, "c": 31.516}, "sites": [["Zr", "16g", 0.125, 0.125, 0.0163], ["P", "32h", 0.1193, 0.3186, 0.0683], ["Se", "16f", 0.125, 0.4084, 0.125], ["Se", "32h", 0.0355, 0.2872, 0.4225], ["Se", "32h", 0.0794, 0.0027, 0.9486], ["Se", "32h", 0.0861, 0.3425, 0.7347]], "relaxed_in": "r²SCAN+rVV10", "starting_structure": "a guess, made by putting other elements into another crystal's structure, and relaxing or resizing it with learned potentials"}, "values": {"band_gap_eV": 1.74, "gap_type": "indirect", "valence_top_at": "Γ", "conduction_bottom_at": "near k = (0.11, 1, 1)", "least_direct_gap_eV": 1.89, "least_direct_gap_at": "Γ", "band_gap_with_spin_orbit_eV": 1.72}, "ground_state": {"method": "r²SCAN+rVV10", "program": "dft", "energy_above_hull_meV_per_atom": 5, "band_gap_eV": 1.23, "magnetic_order": "none"}, "notes_on_the_results": {"notes": ["The gap with spin–orbit coupling is HSE06's, less the 0.02 eV that the coupling takes from the gap in r²SCAN on this structure."]}, "run_times": {"this_property": ["HSE06 single point with band energies (40 atoms, 9 k-points, bands at 7 k-points): 85 s on 32 vCPUs (Intel Xeon).", "r²SCAN single point (40 atoms, 15 k-points): 21 s on 4 vCPUs (AMD EPYC).", "r²SCAN single point (40 atoms, 48 k-points): 20 s on 16 vCPUs (Intel Xeon).", "r²SCAN single point with band energies, 3 runs (40 atoms, 15 k-points): from 18 s (bands at 22 k-points) to 30 s (bands at 25 k-points) on 16 vCPUs, summing to 70 s.", "r²SCAN+SOC single point with band energies (40 atoms, 15 k-points, with a search for the band edges over many further k-points): 2.6 min on 16 vCPUs (Intel Xeon).", "Together these used 1.9 vCPU-hours.", "Of these, the runs added for a study of the band edges with spin–orbit coupling (methods run: r²SCAN, r²SCAN+SOC) used 68 vCPU-minutes.", "A calculation may also rest on runs that weren't added for it."]}}